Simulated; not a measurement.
{"formula": "BaSn(IO3)6", "space_group": "R3", "property": "orbital make-up of the electronic states", "method": {"name": "r²SCAN, with Löwdin's projections of the states", "program": "our DFT code", "known_error": "In our tests on 61 crystals, our DFT code and VASP agreed within 0.05 eV on a centre and 1 point on a share nine times in ten, but another choice of orbitals often changes a share by 10 to 60% of itself, and typically moves a centre by 0.1 eV, or by 0.3 for an early metal's d and 0.7 for a metal's p."}, "notes": ["Our DFT code projects the states on free atoms' orbitals, made orthogonal by Löwdin's method, and our own script averages over energy, so counts and shares are approximate.", "A shell's centre is the mean energy of the middle 80% of its filled states, over all its element's atoms, and its marks are the means around their 10% and 90% points. Its count includes its share of the bonds, so a formally empty shell has one too.", "What a shell has below the lowest energy that is counted, as in the 2s bands of N, O and F, is left out, so its count can be short.", "Energies are from the valence-band top, and states are counted down to −12 eV, or −17 for Ba 5p and Sn 5s. A shell may have gaps between its marks, so its centre is a mean and needn't be a level. Weight in a distant band can pull a mark far out, and the centre too.", "The shares of the highest filled and the lowest empty state are means over any states that are degenerate with them. Those within 0.3 eV can differ, since a flatter band nearby can outweigh that state.", "The rest of the states lies in shells that aren't named, such as most elements' outer s, or in no orbital, as between the atoms. Most metals' empty p shells aren't projected on, so their neighbours' counts and shares take in part of that weight.", "The empty d shell of Ba is projected on for the shares, and not for the counts.", "The d shell of Ba is wide enough to take in part of the neighbours' states, so its weight in the filled states can be too high.", "These states are calculated without spin–orbit coupling, which would split Ba 5p, I 5p and Sn 5p.", "The remaining notes are on the crystal's structure and ground state.", "The gap in r²SCAN is typically 20 to 30% too narrow, by our tests."], "structure": {"cell": {"a": 11.388, "c": 11.237}, "sites": [["Ba", "3a", 0, 0, -0.0122], ["Sn", "3a", 0, 0, 0.3401], ["I", "9b", 0.0132, 0.6107, 0.1088], ["I", "9b", 0.0665, 0.3507, 0.8843], ["O", "9b", 0.0506, 0.4788, 0.6884], ["O", "9b", 0.0655, 0.5183, 0.446], ["O", "9b", 0.09, 0.1676, 0.4449], ["O", "9b", 0.1378, 0.7605, 0.3], ["O", "9b", 0.1573, 0.0618, 0.2179], ["O", "9b", 0.1944, 0.7833, 0.546]], "relaxed_in": "r²SCAN", "starting_structure": "a guess, made by putting other elements into another crystal's structure, and relaxing or resizing it with learned potentials"}, "values": {"filled_shells": {"Ba 5p": {"electrons_per_atom": 6.0, "centre_eV": -10.37, "lower_mark_eV": -11.0, "upper_mark_eV": -9.7}, "Sn 5s": {"electrons_per_atom": 0.6, "centre_eV": -7.25, "lower_mark_eV": -11.0, "upper_mark_eV": -3.4}, "Sn 5p": {"electrons_per_atom": 0.9, "centre_eV": -4.78, "lower_mark_eV": -8.5, "upper_mark_eV": -2.2}, "I 5p": {"electrons_per_atom": 2.2, "centre_eV": -5.0, "lower_mark_eV": -7.6, "upper_mark_eV": -2.1}, "O 2p": {"electrons_per_atom": 5.0, "centre_eV": -2.27, "lower_mark_eV": -5.8, "upper_mark_eV": -0.5}}, "shares_within_0.3_eV_of_the_valence_band_top_percent": {"O 2p": 84, "I 5p": 6, "the rest": 10}, "shares_within_0.3_eV_of_the_conduction_band_bottom_percent": {"I 5p": 46, "O 2p": 29, "Sn 5s": 8, "Ba 5d": 1, "the rest": 15}, "shares_of_the_highest_filled_state_percent": {"O 2p": 81, "I 5p": 5, "the rest": 13}, "shares_of_the_lowest_empty_state_percent": {"I 5p": 55, "O 2p": 29, "Sn 5p": 1, "the rest": 15}}, "ground_state": {"method": "r²SCAN", "program": "our DFT code", "energy_above_hull_meV_per_atom": 0, "magnetic_order": "none"}, "notes_on_the_results": {"notes": ["The highest energy at which Ba 5p holds most of the states is −10.05 eV, with no empty range between that and the next filled states."]}, "run_times": {"this_property": ["Our DFT code, r²SCAN single point with density of states, 2 runs (26 atoms, 4×4×4 k-mesh, 8×8×8 k-mesh for the density of states): 2.4 to 3.2 min each on 16 vCPUs (Intel Xeon).", "Of these, the runs added for the analysis of the shells (methods run: r²SCAN) used 38 vCPU-minutes.", "Of these, the runs added for the analysis of the band edges (methods run: r²SCAN) used 52 vCPU-minutes.", "A calculation may also rest on runs that weren't added for it."]}}